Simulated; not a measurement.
{"material": "Ia-3 Mg₃P₂(100) on I-42d AgGaSe₂(101)", "family": "junctions of semiconductors and insulators", "design": {"substrate": "AgGaSe2", "film": "Mg3P2", "fit": 1}, "method": "One abrupt interface between two stoichiometric slabs in vacuum, at 0 K, with the film strained to the substrate. Indices are on the axes of each space group's standard setting. Each crystal was relaxed beforehand in r²SCAN+rVV10 in VASP. The learned potential PET-MAD ranked its faces and endings, and with D3 chose the arrangement, and but for magnetic metals and some other magnets set the film's thinning and inner displacements and each slab's far face, which DFT holds as they are. r²SCAN+rVV10 in our DFT code (PAW, 480 eV, dipole correction) relaxed up to 6 Å on each side of the interface, and the same atoms of each slab alone, for up to three pairs of endings. The values are those of the pair with the highest work of separation less the cost of its two cuts, which is the potential's less what the bare slabs gain in DFT. Band edges are those of the unstrained bulk crystals in HSE06, plus any spin–orbit shift from r²SCAN in VASP, lined up by the atoms' potentials in each slab's middle, and followed to the interface along any field there.", "check_against_measurements": {"summary": "The valence offsets were compared with published measurements on 103 pairs, whatever face was measured, and the conduction offsets on 40, many of them derived from measured gaps. They were 0.91 and 0.93 eV off (root mean square). Half of the valence offsets were within 0.38 eV, but 19 missed by over 1 eV, and the worst by 3.9 eV. Sorted afterwards, those with a face that is said to be made neutral by a partly filled plane, or with a warning of a field, did no better than predicting no change, and those with a gap of over 6 eV were about 1.2 eV off. The work and the dipole are unchecked. About a fifth of the library was added after this comparison: most of its magnets, ordered alloys and semimetals, every crystal of over 24 atoms, and those with Pr, Nd or a noble gas.", "properties": {"valence offset": {"bar": "missed, with a mean error in a change of 0.92 eV, against a bar of 0.35 and 1.76 for predicting no change", "least_change_taken_as_resolved": "0.95 eV"}, "conduction offset": {"bar": "missed, with a mean error in a change of 0.70 eV, against a bar of 0.35 and 1.42 for predicting no change", "least_change_taken_as_resolved": "0.95 eV"}}}, "known_limit": "Our DFT code often warns that a k-mesh, which is shifted off Γ, lacks the crystal's symmetry. For 107 bulk crystals with that warning, the HSE06 gaps were within 0.1 eV of VASP's. Its effect on the slabs is untested.", "warnings": ["Only those faces of Mg₃P₂ that have small cells were tried, so it may have one of lower energy.", "Nothing tests how far the two crystals would react in time, or whether this interface could be grown. Other faces, endings or oxygen contents can give very different values."], "caution": "Some of these results are doubtful; see the notes after them.", "substrate": {"formula": "AgGaSe2", "space_group": "I-42d", "lattice_lengths_A": [5.982, 5.982, 10.955], "face": "(101)", "cells_in_the_ending": 1, "outer_planes_before_relaxing": "Se, Ga at 0.5 Å, Se at 1.2 Å, Ga at 1.8 Å", "on_the_relaxed_bare_face": "each element's outermost atom lies at a depth of 0.0 Å for Se, 1.1 Å for Ga and 3.0 Å for Ag", "hse06_gap_eV": 1.39, "r2scan_rvv10_gap_without_spin_orbit_coupling_eV": 0.83, "spin_orbit_coupling_included": true, "bare_ionisation_energy_eV": 5.99, "bare_electron_affinity_eV": 4.6}, "film": {"formula": "Mg3P2", "space_group": "Ia-3", "lattice_lengths_A": [11.969, 11.969, 11.969], "face": "(100)", "cells_in_the_ending": 1, "outer_planes_before_relaxing": "Mg, P₄ at 1.6 Å, Mg₇ at 2.8 Å (the cut goes through a plane of Mg₈, and leaves it partly filled, with Mg)", "on_the_relaxed_bare_face": "each element's outermost atom lies at a depth of 0.0 Å for Mg and 0.8 Å for P", "note": "The lattice lengths are the unstrained crystal's, and the bare levels the strained film's.", "hse06_gap_eV": 2.23, "r2scan_rvv10_gap_without_spin_orbit_coupling_eV": 1.91, "spin_orbit_coupling_included": false, "bare_ionisation_energy_eV": 5.75, "bare_electron_affinity_eV": 3.52}, "fit": "1 cell of Mg₃P₂(100) on 4 of AgGaSe₂(101), with [010] along [010], in 149.3 Å² and 320 atoms; the film is strained by +4.3% and −0.1% in the plane and −1.7% along its normal", "values": {"valence_offset_eV": -0.24, "conduction_offset_eV": 0.6, "work_of_separation_J_per_m2": 0.92, "shortest_distance_across_A": 2.24, "interface_dipole_eV": -0.48, "alignment": "straddling (type I), with the lower conduction edge in AgGaSe₂ and the higher valence edge in AgGaSe₂"}, "standard_errors": {"valence_offset_eV": 0.15, "conduction_offset_eV": 0.15, "interface_dipole_eV": 0.04, "shortest_distance_across_A": 0.01}, "definitions": {"valence_offset_eV": "The film's valence edge less the substrate's.", "conduction_offset_eV": "The film's conduction edge less the substrate's.", "work_of_separation_J_per_m2": "The energy to part the interface into two relaxed slabs, with the film still strained.", "shortest_distance_across_A": "The shortest distance between an atom of the substrate and one of the film.", "interface_dipole_eV": "How far joining raises the film's levels against the substrate's, from where a common vacuum level puts them.", "standard_errors": "Rough allowances for tied endings, a field in a slab, charge in r²SCAN's bands or a semimetal's gap on the k-mesh. They aren't statistical, and leave out the method's own error."}, "search": ["the learned potential PET-MAD, with D3's dispersion, relaxed 96 placings of 4 pairs of endings, and has a work of separation of 0.94 J/m² for this one", "AgGaSe₂ ends, before relaxing and in one cell of its face, in Se, Ga at 0.5 Å, Se at 1.2 Å, Ga at 1.8 Å", "Mg₃P₂ ends, before relaxing and in one cell of its face, in Mg, P₄ at 1.6 Å, Mg₇ at 2.8 Å (the cut goes through a plane of Mg₈, and leaves it partly filled, with Mg)"], "other_endings": ["in the same DFT with AgGaSe₂ ending in Ag, Se at 0.7 Å, Ag at 1.3 Å, Se at 2.1 Å, which ranks 0.01 J/m² behind: valence offset −0.53 eV, conduction offset +0.31 eV, dipole −0.57 eV and work of separation 0.91 J/m², with a bare ionisation energy of 5.78 eV for AgGaSe₂ and P–Se nearest across (its joined cell's furthest atom, of Ag, moved 2.06 Å; less sure, for a rearranged joined cell, a rearranged bare slab and the start of a reaction or of mixing)", "in the same DFT with Mg₃P₂ ending in Mg₂, P₄ at 1.6 Å, Mg₆ at 2.8 Å (the cut goes through a plane of Mg₈, and leaves it partly filled, with Mg₂), which ranks 0.12 J/m² behind: valence offset +0.22 eV, conduction offset +1.07 eV, dipole −1.20 eV and work of separation 0.77 J/m², with a bare ionisation energy of 4.57 eV for Mg₃P₂ and P–Ga nearest across (its joined cell's furthest atom, of Mg, moved 1.03 Å)", "another pair of endings ties with the first, in this ranking or in the potential's alone, so its values could have come first"], "bonding": "shortest distance across 2.24 Å (P–Se, the film's atom first); contacts within 1.17 times their covalent radii and 0.7 Å of both atoms' shortest: P–Se 0.7 per nm² at 2.24 Å, P–Ga 2.0 per nm² at 2.30–2.34 Å, Mg–Se 4.7 per nm² at 2.56–2.89 Å, Mg–Ga 0.7 per nm² at 2.91 Å", "structure": {"cell_A": [[-11.963, 0.0, 0.0], [0.0, -12.482, 0.0], [0.0, 0.0, 64.0]], "symbols": "Ag Se Ag Se Ga Se Ga Se Ag Se Ag Se Ga Se Ga Se Ag Se Ag Se Ga Se Ga Se Ag Se Ag Se Ga Se Ga Se Ag Se Ag Se Ga Se Ga Se Ag Se Ag Se Ga Se Ga Se Ag Se Ag Se Ga Se Ga Se Ag Se Ag Se Ga Se Ga Se Ag Se Ag Se Ga Se Ga Se Ag Se Ag Se Ga Se Ga Se Ag Se Ag Se Ga Se Ga Se Ag Se Ag Se Ga Se Ga Se Ag Se Ag Se Ga Se Ga Se Ag Se Ag Se Ga Se Ga Se Ag Se Ag Se Ga Se Ga Se Ag Se Ag Se Ga Se Ga Se Ag Se Ag Se Ga Se Ga Se Ag Se Ag Se Ga Se Ga Se Ag Se Ag Se Ga Se Ga Se Ag Se Ag Se Ga Se Ga Se Mg P P P P Mg Mg Mg Mg Mg Mg Mg Mg Mg Mg Mg P P P P P P P P Mg Mg Mg Mg Mg Mg Mg Mg Mg Mg Mg Mg P P P P P P P P Mg Mg Mg Mg Mg Mg Mg Mg Mg Mg Mg Mg P P P P P P P P Mg Mg Mg Mg Mg Mg Mg Mg Mg Mg Mg Mg P P P P P P P P Mg Mg Mg Mg Mg Mg Mg Mg Mg Mg Mg Mg P P P P P P P P Mg Mg Mg Mg Mg Mg Mg Mg Mg Mg Mg Mg P P P P P P P P Mg Mg Mg Mg Mg Mg Mg Mg Mg Mg Mg Mg P P P P P P P P Mg Mg Mg Mg Mg Mg Mg Mg Mg Mg Mg P P P P Mg", "substrate_atoms": 160, "positions_from_the_learned_potential_A": [[-6.17, -1.29, 7.28], [-5.09, -6.08, 6.74], [-3.3, -4.78, 8.07], [-4.35, -2.36, 8.56], [-2.91, -0.39, 8.9], [-7.26, -4.75, 9.67], [-5.98, -2.8, 10.31], [-1.5, -0.98, 10.8], [-2.99, -5.23, 11.62], [-4.67, -3.31, 12.27], [-2.99, -1.39, 12.93], [-7.48, -5.62, 13.75], [-5.98, -3.79, 14.24], [-1.31, -1.87, 14.9], [-2.99, -6.2, 15.56], [-4.49, -4.37, 16.05], [-2.99, -2.36, 16.87], [-4.67, -0.44, 17.52], [-5.98, -4.76, 18.18], [-1.5, -2.76, 19.0], [-5.98, -0.93, 19.49], [-4.3, -5.25, 20.15], [-2.99, -3.33, 20.81], [-4.49, -1.5, 21.3], [-5.98, -5.73, 22.12], [-7.66, -3.81, 22.77], [-5.98, -1.9, 23.43], [-4.49, -6.13, 24.25], [-2.99, -4.3, 24.74], [-4.3, -2.38, 25.4], [-2.99, -0.46, 26.06], [-7.48, -4.87, 26.55], [-6.0, -2.85, 27.35], [-1.62, -1.03, 27.93], [-3.29, -5.0, 28.45], [-4.56, -3.04, 29.56], [-2.95, -1.25, 29.93], [-6.8, -5.68, 31.6], [-5.79, -3.41, 31.62], [-1.28, -1.6, 31.59], [-3.18, -7.53, 7.28], [-2.1, -12.32, 6.74], [-0.31, -11.02, 8.07], [-1.36, -8.6, 8.56], [-11.88, -6.63, 8.9], [-4.27, -10.99, 9.67], [-2.99, -9.04, 10.31], [-10.47, -7.22, 10.8], [-0.0, -11.47, 11.62], [-1.68, -9.55, 12.27], [-0.0, -7.63, 12.93], [-4.49, -11.86, 13.75], [-2.99, -10.03, 14.24], [-10.28, -8.11, 14.9], [0.0, -12.44, 15.56], [-1.5, -10.61, 16.05], [-0.0, -8.6, 16.87], [-1.68, -6.68, 17.52], [-2.99, -11.0, 18.18], [-10.47, -9.0, 19.0], [-2.99, -7.17, 19.49], [-1.31, -11.49, 20.15], [0.0, -9.57, 20.81], [-1.5, -7.74, 21.3], [-2.99, -11.97, 22.12], [-4.67, -10.06, 22.77], [-2.99, -8.14, 23.43], [-1.5, -12.37, 24.25], [0.0, -10.54, 24.74], [-1.31, -8.62, 25.4], [0.0, -6.7, 26.06], [-4.49, -11.11, 26.55], [-2.95, -9.11, 27.47], [-10.54, -7.34, 27.84], [-0.01, -11.57, 28.67], [-1.46, -9.59, 29.64], [-11.91, -7.74, 29.77], [-4.1, -11.69, 30.46], [-2.34, -10.32, 31.88], [-9.85, -8.1, 31.13], [-0.19, -1.29, 7.28], [-11.07, -6.08, 6.74], [-9.28, -4.78, 8.07], [-10.33, -2.36, 8.56], [-8.89, -0.39, 8.9], [-1.28, -4.75, 9.67], [-11.96, -2.8, 10.31], [-7.48, -0.98, 10.8], [-8.97, -5.23, 11.62], [-10.65, -3.31, 12.27], [-8.97, -1.39, 12.93], [-1.5, -5.62, 13.75], [-0.0, -3.79, 14.24], [-7.29, -1.87, 14.9], [-8.97, -6.2, 15.56], [-10.47, -4.37, 16.05], [-8.97, -2.36, 16.87], [-10.65, -0.44, 17.52], [-0.0, -4.76, 18.18], [-7.48, -2.76, 19.0], [-0.0, -0.93, 19.49], [-10.28, -5.25, 20.15], [-8.97, -3.33, 20.81], [-10.47, -1.5, 21.3], [-0.0, -5.73, 22.12], [-1.68, -3.81, 22.77], [-0.0, -1.9, 23.43], [-10.47, -6.13, 24.25], [-8.97, -4.3, 24.74], [-10.28, -2.38, 25.4], [-8.97, -0.46, 26.06], [-1.5, -4.87, 26.55], [-11.79, -3.02, 27.46], [-7.82, -1.04, 28.09], [-9.41, -5.03, 28.29], [-10.7, -3.45, 29.8], [-9.34, -1.46, 29.97], [-1.54, -6.02, 30.18], [-0.72, -4.03, 31.27], [-7.91, -2.09, 31.76], [-9.16, -7.53, 7.28], [-8.08, -12.32, 6.74], [-6.29, -11.02, 8.07], [-7.34, -8.6, 8.56], [-5.9, -6.63, 8.9], [-10.25, -10.99, 9.67], [-8.97, -9.04, 10.31], [-4.49, -7.22, 10.8], [-5.98, -11.47, 11.62], [-7.66, -9.55, 12.27], [-5.98, -7.63, 12.93], [-10.47, -11.86, 13.75], [-8.97, -10.03, 14.24], [-4.3, -8.11, 14.9], [-5.98, -12.44, 15.56], [-7.48, -10.61, 16.05], [-5.98, -8.6, 16.87], [-7.66, -6.68, 17.52], [-8.97, -11.0, 18.18], [-4.49, -9.0, 19.0], [-8.97, -7.17, 19.49], [-7.29, -11.49, 20.15], [-5.98, -9.57, 20.81], [-7.48, -7.74, 21.3], [-8.97, -11.97, 22.12], [-10.65, -10.06, 22.77], [-8.97, -8.14, 23.43], [-7.48, -12.37, 24.25], [-5.98, -10.54, 24.74], [-7.29, -8.62, 25.4], [-5.98, -6.7, 26.06], [-10.47, -11.11, 26.55], [-8.79, -9.28, 27.44], [-4.68, -7.17, 28.14], [-6.06, -11.68, 28.58], [-7.1, -9.41, 29.47], [-5.71, -7.55, 30.35], [-10.42, -11.97, 30.8], [-8.66, -10.32, 31.08], [-4.19, -8.29, 32.34], [-9.12, -3.93, 57.26], [-4.37, -8.01, 56.46], [-10.6, -2.46, 56.21], [-7.55, -5.21, 56.02], [-1.53, -11.46, 55.72], [-5.96, -3.83, 54.69], [-11.69, -0.51, 55.1], [-3.5, -9.96, 55.33], [-9.1, -6.56, 54.64], [-0.01, -3.7, 54.64], [-3.12, -6.89, 54.78], [-7.56, -11.11, 53.76], [-0.28, -10.07, 54.14], [-8.97, -3.36, 54.4], [-2.81, -0.24, 54.06], [-6.09, -7.2, 55.02], [-4.83, -11.25, 53.38], [-10.2, -11.53, 53.39], [-10.46, -5.13, 53.13], [-4.48, -5.21, 53.27], [-7.84, -8.39, 53.4], [-1.24, -2.04, 53.2], [-7.12, -2.02, 53.32], [-1.67, -8.25, 53.17], [-8.87, -0.77, 51.99], [-0.04, -6.81, 52.01], [-6.03, -9.46, 51.96], [-2.97, -3.52, 52.08], [-8.77, -6.57, 51.66], [-6.1, -3.81, 51.7], [-2.94, -10.04, 51.81], [-0.03, -0.23, 51.76], [-3.19, -6.78, 51.62], [-9.33, -9.8, 51.67], [-5.69, -0.53, 51.72], [-11.78, -3.5, 51.53], [-1.49, -5.14, 50.59], [-7.47, -11.38, 50.58], [-10.46, -1.73, 50.31], [-4.48, -2.32, 50.3], [-4.47, -8.56, 50.3], [-10.46, -7.97, 50.3], [-1.49, -11.39, 50.02], [-7.47, -5.14, 50.03], [-11.71, -9.76, 48.99], [-5.72, -6.76, 48.99], [-9.22, -3.52, 48.99], [-3.24, -0.53, 48.98], [-6.11, -10.06, 48.89], [-8.83, -0.23, 48.9], [-0.14, -6.47, 48.89], [-2.84, -3.82, 48.89], [-6.03, -3.47, 48.56], [-2.92, -9.71, 48.56], [-8.91, -6.82, 48.56], [-0.05, -0.58, 48.56], [-10.46, -5.14, 47.36], [-4.47, -5.14, 47.37], [-4.48, -11.38, 47.36], [-10.46, -11.38, 47.37], [-1.77, -2.02, 47.36], [-7.19, -8.26, 47.37], [-1.21, -8.26, 47.36], [-7.75, -2.02, 47.37], [-2.92, -6.82, 46.17], [-6.03, -0.58, 46.17], [-0.04, -3.47, 46.17], [-8.91, -9.71, 46.17], [-2.85, -0.23, 45.83], [-0.13, -10.05, 45.83], [-8.82, -3.82, 45.83], [-6.12, -6.47, 45.84], [-9.22, -0.53, 45.74], [-3.24, -3.53, 45.74], [-11.7, -6.76, 45.74], [-5.72, -9.76, 45.75], [-7.47, -11.38, 44.7], [-1.48, -5.14, 44.7], [-4.48, -7.97, 44.43], [-10.46, -8.56, 44.42], [-10.46, -2.32, 44.42], [-4.48, -1.73, 44.42], [-7.47, -5.14, 44.14], [-1.49, -11.38, 44.15], [-5.73, -3.52, 43.11], [-11.7, -0.52, 43.11], [-3.23, -9.76, 43.11], [-9.22, -6.77, 43.1], [-2.85, -6.47, 43.02], [-6.12, -0.22, 43.01], [-0.13, -3.81, 43.01], [-8.82, -10.06, 43.01], [-0.05, -9.71, 42.68], [-8.91, -3.47, 42.68], [-2.93, -0.57, 42.68], [-6.03, -6.82, 42.68], [-4.48, -11.38, 41.48], [-10.46, -11.38, 41.49], [-10.46, -5.14, 41.48], [-4.48, -5.14, 41.48], [-7.75, -8.27, 41.48], [-1.21, -2.02, 41.49], [-7.19, -2.02, 41.48], [-1.77, -8.27, 41.49], [-8.91, -0.58, 40.29], [-0.05, -6.82, 40.29], [-6.03, -9.71, 40.29], [-2.93, -3.47, 40.29], [-8.83, -6.48, 39.95], [-6.11, -3.81, 39.95], [-2.84, -10.06, 39.95], [-0.14, -0.23, 39.96], [-3.23, -6.77, 39.86], [-9.22, -9.77, 39.86], [-5.72, -0.52, 39.86], [-11.71, -3.52, 39.87], [-1.49, -5.14, 38.82], [-7.47, -11.38, 38.82], [-10.46, -1.73, 38.55], [-4.48, -2.32, 38.54], [-4.47, -8.56, 38.54], [-10.46, -7.97, 38.54], [-1.49, -11.39, 38.26], [-7.47, -5.14, 38.27], [-11.69, -9.78, 37.15], [-5.71, -6.77, 37.23], [-9.19, -3.5, 37.22], [-3.22, -0.48, 37.23], [-6.06, -10.06, 37.11], [-8.88, -0.2, 37.14], [-0.14, -6.51, 37.17], [-2.89, -3.82, 37.17], [-6.09, -3.52, 36.7], [-2.9, -9.68, 36.83], [-8.86, -6.82, 36.83], [-0.06, -0.56, 36.85], [-10.4, -5.16, 35.84], [-4.44, -5.29, 35.56], [-4.32, -11.35, 35.47], [-10.56, -11.5, 35.46], [-1.81, -1.93, 35.68], [-7.1, -8.23, 35.55], [-1.23, -8.3, 35.57], [-7.88, -1.96, 35.69], [-2.75, -6.8, 34.17], [-5.94, -0.71, 35.02], [-0.08, -3.57, 35.08], [-8.97, -9.66, 34.52], [-2.77, -0.56, 33.66], [-0.38, -10.22, 33.99], [-6.05, -6.49, 33.97], [-8.94, -0.48, 33.89], [-3.16, -3.58, 34.13], [-11.53, -6.55, 34.15], [-5.64, -9.74, 33.98], [-7.48, -11.07, 32.96], [-1.24, -4.9, 33.34], [-10.75, -8.57, 33.14], [-4.81, -2.02, 33.21], [-6.02, -0.26, 31.79]], "relaxed_positions_A": [[-6.17, -1.29, 7.28], [-5.09, -6.08, 6.74], [-3.3, -4.78, 8.07], [-4.35, -2.36, 8.56], [-2.91, -0.39, 8.9], [-7.26, -4.75, 9.67], [-5.98, -2.8, 10.31], [-1.5, -0.98, 10.8], [-2.99, -5.23, 11.62], [-4.67, -3.31, 12.27], [-2.99, -1.39, 12.93], [-7.48, -5.62, 13.75], [-5.98, -3.79, 14.24], [-1.31, -1.87, 14.9], [-2.99, -6.2, 15.56], [-4.49, -4.37, 16.05], [-2.99, -2.36, 16.87], [-4.67, -0.44, 17.52], [-5.98, -4.76, 18.18], [-1.5, -2.76, 19.0], [-5.98, -0.93, 19.49], [-4.3, -5.25, 20.15], [-2.99, -3.33, 20.81], [-4.49, -1.5, 21.3], [-5.98, -5.73, 22.12], [-7.66, -3.81, 22.77], [-5.98, -1.9, 23.43], [-4.49, -6.13, 24.25], [-2.99, -4.3, 24.74], [-4.3, -2.38, 25.4], [-2.99, -0.46, 26.06], [-7.48, -4.87, 26.55], [-5.98, -2.85, 27.36], [-1.63, -1.03, 27.93], [-3.3, -5.0, 28.45], [-4.55, -3.04, 29.56], [-2.95, -1.25, 29.94], [-6.78, -5.69, 31.58], [-5.79, -3.4, 31.62], [-1.27, -1.61, 31.58], [-3.18, -7.53, 7.28], [-2.1, -12.32, 6.74], [-0.31, -11.02, 8.07], [-1.36, -8.6, 8.56], [-11.88, -6.63, 8.9], [-4.27, -10.99, 9.67], [-2.99, -9.04, 10.31], [-10.47, -7.22, 10.8], [0.0, -11.47, 11.62], [-1.68, -9.55, 12.27], [0.0, -7.63, 12.93], [-4.49, -11.86, 13.75], [-2.99, -10.03, 14.24], [-10.28, -8.11, 14.9], [0.0, -12.44, 15.56], [-1.5, -10.61, 16.05], [0.0, -8.6, 16.87], [-1.68, -6.68, 17.52], [-2.99, -11.0, 18.18], [-10.47, -9.0, 19.0], [-2.99, -7.17, 19.49], [-1.31, -11.49, 20.15], [0.0, -9.57, 20.81], [-1.5, -7.74, 21.3], [-2.99, -11.97, 22.12], [-4.67, -10.06, 22.77], [-2.99, -8.14, 23.43], [-1.5, -12.37, 24.25], [0.0, -10.54, 24.74], [-1.31, -8.62, 25.4], [0.0, -6.7, 26.06], [-4.49, -11.11, 26.55], [-2.93, -9.12, 27.49], [-10.53, -7.35, 27.83], [-0.01, -11.56, 28.68], [-1.45, -9.58, 29.65], [-11.88, -7.74, 29.78], [-4.11, -11.69, 30.46], [-2.34, -10.34, 31.87], [-9.83, -8.11, 31.14], [-0.19, -1.29, 7.28], [-11.07, -6.08, 6.74], [-9.28, -4.78, 8.07], [-10.33, -2.36, 8.56], [-8.89, -0.39, 8.9], [-1.28, -4.75, 9.67], [-11.96, -2.8, 10.31], [-7.48, -0.98, 10.8], [-8.97, -5.23, 11.62], [-10.65, -3.31, 12.27], [-8.97, -1.39, 12.93], [-1.5, -5.62, 13.75], [0.0, -3.79, 14.24], [-7.29, -1.87, 14.9], [-8.97, -6.2, 15.56], [-10.47, -4.37, 16.05], [-8.97, -2.36, 16.87], [-10.65, -0.44, 17.52], [0.0, -4.76, 18.18], [-7.48, -2.76, 19.0], [0.0, -0.93, 19.49], [-10.28, -5.25, 20.15], [-8.97, -3.33, 20.81], [-10.47, -1.5, 21.3], [0.0, -5.73, 22.12], [-1.68, -3.81, 22.77], [0.0, -1.9, 23.43], [-10.47, -6.13, 24.25], [-8.97, -4.3, 24.74], [-10.28, -2.38, 25.4], [-8.97, -0.46, 26.06], [-1.5, -4.87, 26.55], [-11.8, -3.0, 27.47], [-7.83, -1.06, 28.09], [-9.4, -5.06, 28.31], [-10.7, -3.46, 29.78], [-9.35, -1.48, 29.97], [-1.51, -6.01, 30.15], [-0.72, -4.03, 31.28], [-7.91, -2.11, 31.75], [-9.16, -7.53, 7.28], [-8.08, -12.32, 6.74], [-6.29, -11.02, 8.07], [-7.34, -8.6, 8.56], [-5.9, -6.63, 8.9], [-10.25, -10.99, 9.67], [-8.97, -9.04, 10.31], [-4.49, -7.22, 10.8], [-5.98, -11.47, 11.62], [-7.66, -9.55, 12.27], [-5.98, -7.63, 12.93], [-10.47, -11.86, 13.75], [-8.97, -10.03, 14.24], [-4.3, -8.11, 14.9], [-5.98, -12.44, 15.56], [-7.48, -10.61, 16.05], [-5.98, -8.6, 16.87], [-7.66, -6.68, 17.52], [-8.97, -11.0, 18.18], [-4.49, -9.0, 19.0], [-8.97, -7.17, 19.49], [-7.29, -11.49, 20.15], [-5.98, -9.57, 20.81], [-7.48, -7.74, 21.3], [-8.97, -11.97, 22.12], [-10.65, -10.06, 22.77], [-8.97, -8.14, 23.43], [-7.48, -12.37, 24.25], [-5.98, -10.54, 24.74], [-7.29, -8.62, 25.4], [-5.98, -6.7, 26.06], [-10.47, -11.11, 26.55], [-8.77, -9.27, 27.46], [-4.68, -7.17, 28.12], [-6.06, -11.72, 28.56], [-7.06, -9.43, 29.46], [-5.69, -7.56, 30.35], [-10.4, -11.97, 30.78], [-8.63, -10.33, 31.07], [-4.18, -8.31, 32.3], [-9.13, -3.93, 57.29], [-4.37, -8.01, 56.5], [-10.61, -2.46, 56.24], [-7.56, -5.21, 56.05], [-1.54, -11.45, 55.76], [-5.97, -3.82, 54.72], [-11.69, -0.51, 55.13], [-3.51, -9.95, 55.36], [-9.1, -6.55, 54.68], [-0.01, -3.7, 54.67], [-3.12, -6.88, 54.81], [-7.56, -11.11, 53.79], [-0.29, -10.07, 54.17], [-8.97, -3.35, 54.43], [-2.81, -0.23, 54.09], [-6.1, -7.19, 55.05], [-4.83, -11.25, 53.41], [-10.21, -11.53, 53.42], [-10.46, -5.12, 53.16], [-4.49, -5.21, 53.3], [-7.85, -8.38, 53.43], [-1.24, -2.04, 53.23], [-7.12, -2.02, 53.35], [-1.68, -8.24, 53.2], [-8.88, -0.77, 52.02], [-0.05, -6.81, 52.04], [-6.03, -9.46, 51.99], [-2.97, -3.52, 52.11], [-8.77, -6.57, 51.69], [-6.11, -3.81, 51.73], [-2.94, -10.03, 51.84], [-0.04, -0.23, 51.79], [-3.2, -6.77, 51.66], [-9.34, -9.8, 51.7], [-5.7, -0.53, 51.75], [-11.78, -3.5, 51.56], [-1.49, -5.14, 50.62], [-7.47, -11.38, 50.61], [-10.47, -1.72, 50.34], [-4.48, -2.32, 50.33], [-4.48, -8.56, 50.33], [-10.47, -7.97, 50.33], [-1.5, -11.38, 50.05], [-7.47, -5.14, 50.06], [-11.71, -9.76, 49.02], [-5.72, -6.76, 49.02], [-9.22, -3.52, 49.02], [-3.24, -0.52, 49.01], [-6.12, -10.05, 48.92], [-8.83, -0.23, 48.93], [-0.14, -6.46, 48.92], [-2.84, -3.81, 48.92], [-6.03, -3.47, 48.59], [-2.93, -9.71, 48.59], [-8.91, -6.81, 48.59], [-0.06, -0.57, 48.59], [-10.46, -5.14, 47.4], [-4.48, -5.14, 47.4], [-4.48, -11.38, 47.39], [-10.47, -11.38, 47.4], [-1.77, -2.02, 47.39], [-7.2, -8.26, 47.4], [-1.21, -8.26, 47.39], [-7.75, -2.02, 47.4], [-2.93, -6.81, 46.2], [-6.04, -0.57, 46.2], [-0.05, -3.47, 46.2], [-8.91, -9.71, 46.2], [-2.85, -0.23, 45.86], [-0.13, -10.05, 45.87], [-8.82, -3.81, 45.87], [-6.13, -6.46, 45.87], [-9.22, -0.52, 45.78], [-3.24, -3.52, 45.77], [-11.7, -6.76, 45.77], [-5.73, -9.76, 45.78], [-7.48, -11.38, 44.74], [-1.49, -5.14, 44.73], [-4.49, -7.96, 44.46], [-10.46, -8.56, 44.45], [-10.46, -2.32, 44.45], [-4.49, -1.72, 44.45], [-7.48, -5.14, 44.17], [-1.49, -11.38, 44.18], [-5.73, -3.52, 43.14], [-11.7, -0.52, 43.14], [-3.24, -9.76, 43.14], [-9.22, -6.76, 43.13], [-2.85, -6.47, 43.05], [-6.12, -0.22, 43.04], [-0.14, -3.81, 43.04], [-8.82, -10.05, 43.04], [-0.05, -9.71, 42.71], [-8.91, -3.47, 42.71], [-2.93, -0.57, 42.71], [-6.04, -6.82, 42.71], [-4.48, -11.38, 41.51], [-10.46, -11.38, 41.52], [-10.47, -5.14, 41.51], [-4.49, -5.14, 41.52], [-7.75, -8.26, 41.51], [-1.21, -2.02, 41.52], [-7.19, -2.02, 41.51], [-1.77, -8.26, 41.52], [-8.91, -0.57, 40.32], [-0.06, -6.81, 40.32], [-6.03, -9.71, 40.32], [-2.93, -3.46, 40.32], [-8.83, -6.47, 39.98], [-6.11, -3.81, 39.99], [-2.84, -10.05, 39.98], [-0.14, -0.22, 39.99], [-3.24, -6.76, 39.89], [-9.23, -9.76, 39.89], [-5.72, -0.52, 39.89], [-11.71, -3.52, 39.9], [-1.49, -5.14, 38.86], [-7.47, -11.38, 38.85], [-10.47, -1.72, 38.58], [-4.48, -2.32, 38.57], [-4.48, -8.56, 38.57], [-10.47, -7.97, 38.57], [-1.5, -11.38, 38.29], [-7.47, -5.14, 38.3], [-11.7, -9.77, 37.17], [-5.71, -6.76, 37.26], [-9.2, -3.49, 37.25], [-3.22, -0.48, 37.25], [-6.06, -10.06, 37.13], [-8.89, -0.21, 37.16], [-0.15, -6.49, 37.19], [-2.88, -3.82, 37.2], [-6.1, -3.52, 36.73], [-2.9, -9.67, 36.85], [-8.87, -6.81, 36.85], [-0.06, -0.56, 36.88], [-10.41, -5.15, 35.84], [-4.44, -5.28, 35.57], [-4.33, -11.34, 35.48], [-10.57, -11.5, 35.48], [-1.81, -1.93, 35.69], [-7.1, -8.22, 35.56], [-1.24, -8.28, 35.6], [-7.88, -1.96, 35.69], [-2.77, -6.8, 34.18], [-5.95, -0.68, 35.02], [-0.08, -3.56, 35.05], [-8.97, -9.66, 34.53], [-2.78, -0.56, 33.66], [-0.38, -10.19, 34.02], [-6.1, -6.44, 34.0], [-8.97, -0.48, 33.9], [-3.17, -3.56, 34.16], [-11.56, -6.54, 34.18], [-5.64, -9.73, 33.98], [-7.48, -11.07, 32.97], [-1.27, -4.91, 33.33], [-10.74, -8.54, 33.14], [-4.83, -2.02, 33.22], [-6.03, -0.27, 31.79]], "largest_force_eV_per_A": 0.023}, "notes_on_the_results": {"warnings": ["Mg₃P₂'s bare levels, and so the dipole, are those of its partly filled plane, and may be far from a real surface's. So may the line-up, where the crystals hardly bond.", "Alone, the slab of Mg₃P₂ has rearranged, moving an atom of Mg by 1.9 Å. Its bare levels are that slab's, and the work is measured against it."]}, "run_times": ["structure search with the learned potential PET-MAD and D3 (320 atoms): 1,835 s on 16 vCPUs (AMD EPYC).", "r²SCAN+rVV10 potentials and edges of a bulk crystal in our DFT code, 2 runs (8 to 40 atoms): 7 to 16 s each on 16 vCPUs (Intel Xeon).", "HSE06 band edges of a bulk crystal in our DFT code, 2 runs (8 to 40 atoms): 15 to 53 s each on 16 vCPUs (AMD EPYC, Intel Xeon).", "r²SCAN+rVV10 relaxation of a slab in our DFT code, 3 runs (320 atoms): 393 to 975 s each on 60 vCPUs (Intel Xeon).", "r²SCAN+rVV10 single point of a slab in our DFT code, 3 runs (320 atoms): 215 to 267 s each on 60 vCPUs (Intel Xeon).", "r²SCAN+rVV10 relaxation of a slab in our DFT code, 4 runs (160 atoms): 178 to 461 s each on 16 vCPUs (AMD EPYC, Intel Xeon).", "r²SCAN+rVV10 single point of a slab in our DFT code, 4 runs (160 atoms): 91 to 297 s each on 16 vCPUs (Intel Xeon).", "r²SCAN+rVV10 relaxation of a slab in our DFT code, with no result as it stopped with an error, 6 runs: 342 to 440 s each on 16 vCPUs (Intel Xeon).", "r²SCAN+rVV10 single point of a slab in our DFT code, with no result as it stopped with an error, 6 runs: 317 to 650 s each on 16 vCPUs (Intel Xeon)."]}